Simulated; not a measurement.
{"formula": "La3Pd2Pt2Ge4", "space_group": "Immm", "property": "orbital make-up of the electronic states", "method": {"name": "r²SCAN, with Löwdin's projections of the states", "program": "our DFT code", "known_error": "In our tests on 61 crystals, our DFT code and VASP agreed within 0.05 eV on a centre and 1 point on a share nine times in ten, but another choice of orbitals often changes a share by 10 to 60% of itself, and typically moves a centre by 0.1 eV, or by 0.3 for an early metal's d and 0.7 for a metal's p."}, "notes": ["Our DFT code projects the states on free atoms' orbitals, made orthogonal by Löwdin's method, and our own script averages over energy, so counts and shares are approximate.", "A shell's centre is the mean energy of the middle 80% of its filled states, over all its element's atoms, and its marks are the means around their 10% and 90% points. Its count includes its share of the bonds, so a formally empty shell has one too.", "Energies are from the Fermi level, and states are counted down to −12 eV, or −17 for La 5d, Ge 4s and Ge 4p. A shell may have gaps between its marks, so its centre is a mean and needn't be a level. Weight in a distant band can pull a mark far out, and the centre too.", "Densities of states are of both spins, and are converged to about 5%, except beside narrow peaks and in dips. Those at the Fermi level are averaged over about 0.1 eV, so beside a steep edge they take in its tail.", "The rest of the states lies in shells that aren't named, such as most elements' outer s, or in no orbital, as between the atoms. Most metals' empty p shells aren't projected on, so their neighbours' counts and shares take in part of that weight.", "The d shell of La is wide enough to take in part of the neighbours' states, so its weight in the filled states and at the Fermi level can be too high.", "The f shell of La is empty in the free atom, so its count is mixed in from other states, and its weight in the filled states and at the Fermi level depends much on the projection.", "These states are calculated without spin–orbit coupling, which would split Pt 5d."], "structure": {"cell": {"a": 4.311, "b": 4.377, "c": 24.941}, "sites": [["La", "2a", 0, 0, 0], ["La", "4j", 0.5, 0, 0.3527], ["Pd", "4i", 0, 0, 0.2488], ["Pt", "4j", 0.5, 0, 0.0975], ["Ge", "4i", 0, 0, 0.4494], ["Ge", "4j", 0.5, 0, 0.1972]], "relaxed_in": "r²SCAN", "starting_structure": "a guess, made by putting other elements into another crystal's structure, and relaxing or resizing it with learned potentials"}, "values": {"filled_shells": {"La 5d": {"electrons_per_atom": 2.0, "centre_eV": -2.52, "lower_mark_eV": -7.4, "upper_mark_eV": -0.2}, "La 4f": {"electrons_per_atom": 0.2, "centre_eV": -1.91, "lower_mark_eV": -4.9, "upper_mark_eV": -0.2}, "Pd 4d": {"electrons_per_atom": 9.2, "centre_eV": -3.5, "lower_mark_eV": -5.0, "upper_mark_eV": -1.9}, "Pt 5d": {"electrons_per_atom": 9.0, "centre_eV": -3.52, "lower_mark_eV": -4.8, "upper_mark_eV": -2.0}, "Ge 4s": {"electrons_per_atom": 1.4, "centre_eV": -8.88, "lower_mark_eV": -10.1, "upper_mark_eV": -3.6}, "Ge 4p": {"electrons_per_atom": 2.9, "centre_eV": -2.94, "lower_mark_eV": -5.4, "upper_mark_eV": -0.4}}, "states_at_the_fermi_level_per_eV_per_atom": 0.63, "mean_states_per_eV_per_atom_in_ranges_from_the_fermi_level": {"−1.5 to 0 eV": 0.59, "−0.3 to 0 eV": 0.71, "0 to 0.3 eV": 0.56, "0 to 1.5 eV": 0.45}, "shares_at_the_fermi_level_percent": {"La 5d": 35, "Ge 4p": 31, "Pd 4d": 12, "Pt 5d": 8, "La 4f": 4, "Ge 4s": 2, "the rest": 8}, "states_at_the_fermi_level_per_eV_per_atom_of_its_element": {"La 5d": 0.81, "La 4f": 0.086, "Pd 4d": 0.4, "Pt 5d": 0.29, "Ge 4s": 0.034, "Ge 4p": 0.54}}, "ground_state": {"method": "r²SCAN", "program": "our DFT code", "energy_above_hull_meV_per_atom": 0, "magnetic_order": "none"}, "notes_on_the_results": {"notes": ["Within 1.5 eV of the Fermi level the density of states, per eV and atom and averaged over about 0.1 eV, is highest (0.74) at −0.15 eV. It stays above half of that from −1.78 to +1.08 eV, which reaches beyond those 1.5 eV. Within 1.5 eV of the Fermi level it is lowest (0.30) at +1.25 eV."]}, "run_times": {"this_property": ["Our DFT code, r²SCAN single point with density of states (11 atoms, 9×9×9 k-mesh, 16×16×16 k-mesh for the density of states): 98 s on 16 vCPUs (AMD EPYC)."]}}